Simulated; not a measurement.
{"property": "nucleation of a metal on a surface: a small cluster, flat against heaped", "metal": "Mo", "atoms": 2, "substrate": "monolayer MoSe₂", "series": ["Mo clusters on monolayer MoSe₂, by the number of atoms", "Clusters of 2 atoms on monolayer MoSe₂, by the metal", "Clusters of 2 Mo atoms, by the substrate"], "slab": "It's one free-standing layer. Its cell has 48 atoms.", "method": "Plane-wave PAW DFT, with a dipole correction, a 2×2 k-mesh and 0.03 eV of Gaussian smearing, from which the energies are extrapolated to none. r²SCAN+rVV10 (cutoff 450 eV) chose the structures. PBEsol (420 eV) and rev-vdW-DF2 (420 eV) relaxed those again wherever they give a value, with no wider search. Each of these has its own lattice constant. HSE06+D3(BJ) (420 eV) gives single points on r²SCAN+rVV10's structures. In the DFT code each final energy had a search for lower electronic states with collinear spins, which doesn't try every magnetic order. There is no spin–orbit, zero-point or thermal term, and no vibrations were calculated. The free atom is in each method's lowest state, which needn't be the real atom's.", "search": "The learned potentials PET-MAD-S v1.6.0 and PET-OMat-S v1.0.0 (with D3) and a third one relaxed 350 random, grown and altered starts, and any that split or came within 4.3 Å of its periodic image was dropped. r²SCAN+rVV10 at 450 eV on a 1×1 k-mesh shifted off Γ began to relax 15 of their low structures, and went on with 8, of which 5 had the full settings. A potential also chose some of the relaxations' steps, but every structure here ends on DFT's own forces (at most 0.06 eV/Å, or 0.08 in the other relaxed methods). In PBEsol and rev-vdW-DF2 the lone adatom is a lower one, at another site or spin than the one that is printed, from a separate search for its diffusion in the same cell. The clusters had no such search, so that is left out of the agreement on the binding's sign.", "definitions": "A cluster is heaped if an atom sits on top of others, or stands over 1.2 Å above one and clearly further from the slab, so an upright one counts. Any other is called flat, and can be tilted, puckered or even three-dimensional. Either may be a saddle. One under which a bond of the slab has parted counts apart, as reacted. Reactions, alloying and defects weren't searched for. But for their difference, the energies are of the lower of flat and heaped, and a positive binding is a gain.", "known_errors": "This method missed our own marks against measurements. In r²SCAN+rVV10, dimers' binding on metals had a median error of 47% (0.09 eV; always guessing the measured median gives 34%), too strong in 6 of 14, with the right sign in 10 of 11 changes over 0.1 eV. Lone atoms' binding, nearly all on metals, had a median error of 26% (0.53 eV; always guessing the measured median gives 15%), too strong in 21 of 26, with the right sign in 48 of 62 changes over 0.1 eV. Whether the flat cluster of six is the lower gave the observed wetting in 50 of 59 pairs, and wrongly said 'wets' in 9 and 'does not wet' in 0, while guessing that metals alone are wetted gets 50. No nitride, silica or passivated face was among these. A search of twice the effort from another seed, on 25 random pairs of this sort, ended over 0.1 eV lower for 8 of 129 structures and as much higher for 1 (by at most 1.2 eV, or 11% of that one's binding against free atoms). It found 6 forms that the first hadn't, and missed 3. With a denser mesh (and a metal one layer thicker) or a wider sheet, the binding per atom of 12 clusters of four against free atoms moved by at most 0.09 eV (2%). Heaped less flat moved by at most 0.11 eV (10% of its mean size), but for one case whose new search missed the lowest heap, by 2.0 eV.", "doubts": ["Some of these results are doubtful; see the notes after them."], "energies_eV": {"heaped less flat, for the whole cluster (positive if flat is lower)": {"r²SCAN+rVV10": 0.15, "PBEsol": 0.27, "rev-vdW-DF2": 0.25, "HSE06+D3(BJ)": 0.2}, "binding per atom, against lone adatoms": {"r²SCAN+rVV10": 0.99, "PBEsol": 1.54, "rev-vdW-DF2": 1.66, "HSE06+D3(BJ)": 0.86}, "binding of the last atom, against a lone adatom": {"r²SCAN+rVV10": 1.99, "PBEsol": 3.09, "rev-vdW-DF2": 3.31, "HSE06+D3(BJ)": 1.72}, "energy per atom over the bulk metal": {"r²SCAN+rVV10": 4.03, "PBEsol": 4.12, "rev-vdW-DF2": 3.88}, "binding per atom, against free atoms": {"r²SCAN+rVV10": 1.96, "PBEsol": 3.0, "rev-vdW-DF2": 2.88, "HSE06+D3(BJ)": 2.11}}, "agreement_on_the_sign": {"heaped less flat, for the whole cluster (positive if flat is lower)": "all 4 methods agree", "binding per atom, against lone adatoms": "all 2 methods agree"}, "reacted_over_the_lowest_intact_in_r²SCAN+rVV10_eV": -2.8, "structures_in_r²SCAN+rVV10": {"surface_cell_ang": [[13.22, 0.0], [6.61, 11.44]], "flat": {"shape": "a line", "raised_atoms": 0, "distances_between_neighbours_ang": [2.02], "each_atom's_nearest_in_the_slab_ang": ["Se 2.79, Se 2.79", "Se 2.72"], "heights_over_the_clean_slab's_highest_atom_but_H_ang": [2.25, 2.62], "largest_move_of_a_slab_atom_but_H_ang": 0.02, "bader_charge_e": 0.51, "atoms'_Hirshfeld_moments_muB": [2.1, -2.3], "moment_of_the_cell_muB": 0.0, "highest_filled_and_lowest_empty_level_on_the_mesh_from_the_vacuum_eV": [-4.36, -3.79], "binding_within_the_cluster_lifted_off_and_frozen_eV": 2.58, "binding_of_that_frozen_cluster_to_the_slab_eV": 1.34, "distance_to_its_periodic_image_ang": 11.5, "atoms_from_its_middle_ang": ["Mo 0.00 -0.99 -0.19", "Mo 0.00 0.99 0.19"], "nearest_slab_atoms_ang": ["Se 0.00 1.70 -2.44", "Se 1.65 -1.19 -2.43", "Se -1.66 -1.19 -2.43"]}, "heaped": {"shape": "a line", "raised_atoms": 1, "distances_between_neighbours_ang": [2.02], "each_atom's_nearest_in_the_slab_ang": ["Se 4.43", "Se 2.77, Se 2.78, Se 2.78"], "heights_over_the_clean_slab's_highest_atom_but_H_ang": [4.04, 2.02], "largest_move_of_a_slab_atom_but_H_ang": 0.03, "bader_charge_e": 0.42, "atoms'_Hirshfeld_moments_muB": [2.7, -1.9], "moment_of_the_cell_muB": 0.0, "highest_filled_and_lowest_empty_level_on_the_mesh_from_the_vacuum_eV": [-4.13, -3.71], "binding_within_the_cluster_lifted_off_and_frozen_eV": 2.58, "binding_of_that_frozen_cluster_to_the_slab_eV": 1.18, "distance_to_its_periodic_image_ang": 13.2, "atoms_from_its_middle_ang": ["Mo -0.02 0.01 1.01", "Mo 0.02 -0.01 -1.01"], "nearest_slab_atoms_ang": ["Se -1.63 0.95 -3.01", "Se 0.04 -1.94 -3.01", "Se 1.71 0.95 -3.01"]}, "reacted": {"shape": "a line", "distances_between_neighbours_ang": [2.21], "each_atom's_nearest_in_the_slab_ang": ["Se 2.62, Mo 2.69, Mo 2.70, Se 2.81, Se 2.81, Mo 2.99", "Se 2.38, Se 2.54, Se 2.54"], "heights_over_the_clean_slab's_highest_atom_but_H_ang": [0.25, 1.31], "slab_bonds_parted": {"Mo–Se": 3}, "largest_move_of_a_slab_atom_but_H_ang": 2.89, "bader_charge_e": 1.31, "atoms'_Hirshfeld_moments_muB": [0.0, 0.0], "moment_of_the_cell_muB": 0.0, "highest_filled_and_lowest_empty_level_on_the_mesh_from_the_vacuum_eV": [-4.9, -4.31], "distance_to_its_periodic_image_ang": 11.6, "atoms_from_its_middle_ang": ["Mo 0.00 -0.97 -0.53", "Mo 0.00 0.97 0.53"], "nearest_slab_atoms_ang": ["Se -0.02 -0.83 2.09", "Se -1.67 2.34 -0.80", "Se 1.67 2.34 -0.80", "Mo -1.66 -1.40 -2.60", "Mo 1.66 -1.40 -2.60", "Se 1.61 -3.25 -0.84", "Se -1.61 -3.25 -0.84", "Mo 0.00 1.33 -2.44", "Se -3.25 -0.46 -0.86", "Se 3.25 -0.46 -0.86"]}}, "states_in_HSE06+D3(BJ)": {"flat": {"moment_of_the_cell_muB": 0.0, "highest_filled_and_lowest_empty_level_on_the_mesh_from_the_vacuum_eV": [-4.28, -3.55]}, "heaped": {"moment_of_the_cell_muB": 0.0, "highest_filled_and_lowest_empty_level_on_the_mesh_from_the_vacuum_eV": [-4.1, -3.51]}, "clean slab": {"band_edges_from_the_vacuum_on_a_3x3_mesh_through_Gamma_eV": [-5.72, -3.81]}, "D3's_part_of_heaped_less_flat_which_can_jump_with_coordination_eV": 0.21}, "lone_adatom": {"binding_against_the_free_atom_eV": {"r²SCAN+rVV10": 0.97, "PBEsol": 1.45, "rev-vdW-DF2": 1.22, "HSE06+D3(BJ)": 1.25}, "in_r²SCAN+rVV10": {"each_atom's_nearest_in_the_slab_ang": ["Se 2.71, Se 2.71, Se 2.71"], "heights_over_the_clean_slab's_highest_atom_but_H_ang": [1.91], "largest_move_of_a_slab_atom_but_H_ang": 0.06, "bader_charge_e": 0.48, "atoms'_Hirshfeld_moments_muB": [4.7], "moment_of_the_cell_muB": 6.0, "highest_filled_and_lowest_empty_level_on_the_mesh_from_the_vacuum_eV": [-4.32, -3.79]}}, "free_atom's_unpaired_electrons": {"r²SCAN+rVV10": 6.0, "PBEsol": 6.0, "rev-vdW-DF2": 6.0, "HSE06+D3(BJ)": 6.0}, "bulk_metal_cohesive_energy_eV": {"r²SCAN+rVV10": 5.99, "PBEsol": 7.12, "rev-vdW-DF2": 6.76}, "clean_slab_in_r²SCAN+rVV10": {"band_edges_from_the_vacuum_on_a_3x3_mesh_through_Gamma_eV": [-5.58, -4.01]}, "notes_on_the_results": {"doubts": ["With 2 Mo a reacted structure lies lower in r²SCAN+rVV10, so the intact ones that the energies use are only metastable."]}, "run_times": ["relaxations with a learned potential, and not DFT, 6 runs (49 to 50 atoms): 1 to 10 s each on one shared H100.", "search for a cluster's structures on the learned potential PET-MAD-S v1.6.0, 2 runs (49 to 50 atoms): 75 to 165 s each on 8 vCPUs (AMD EPYC, Intel Xeon).", "search for a cluster's structures on the learned potential PET-OMat-S v1.0.0, 2 runs (49 to 50 atoms): 59 to 296 s each on 8 vCPUs (AMD EPYC).", "r²SCAN+rVV10 points of a first look at a cluster, in the DFT code, 6 runs (49 to 50 atoms): 250 to 1,259 s each on 8 vCPUs (AMD EPYC, AMD EPYC 9755, Intel Xeon).", "r²SCAN+rVV10 points of a first look at a cluster (first steps chosen on PET-MAD-S v1.6.0, corrected to them), in the DFT code, 7 runs (49 to 50 atoms): 287 to 839 s each on 8 vCPUs (AMD EPYC, AMD EPYC 9755, Intel Xeon).", "r²SCAN+rVV10 points of a first look at a cluster (first steps chosen on PET-OMat-S v1.0.0, corrected to them), in the DFT code, 8 runs (49 to 50 atoms): 216 to 539 s each on 8 vCPUs (AMD EPYC, AMD EPYC 9755).", "r²SCAN+rVV10 points that relax a cluster (first steps chosen on PET-OMat-S v1.0.0, corrected to them), in the DFT code, 4 runs (49 to 50 atoms): 84 to 822 s each on 8 vCPUs (AMD EPYC 9755, Intel Xeon).", "r²SCAN+rVV10 points that relax a cluster (first steps chosen on PET-MAD-S v1.6.0, corrected to them), in the DFT code, 4 runs (50 atoms): 30 to 348 s each on 8 vCPUs (AMD EPYC 9755).", "r²SCAN+rVV10 points that relax a cluster, in the DFT code, 3 runs (49 to 50 atoms): 235 to 294 s each on 8 vCPUs (AMD EPYC 9755, Intel Xeon).", "r²SCAN+rVV10 points that relax a cluster, with the search for lower states (first steps chosen on PET-MAD-S v1.6.0, corrected to them), in the DFT code, 2 runs (50 atoms): 437 to 464 s each on 16 vCPUs (Intel Xeon, Intel Xeon 6975P-C).", "r²SCAN+rVV10 points that relax a cluster, with the search for lower states (first steps chosen on PET-OMat-S v1.0.0, corrected to them), in the DFT code, 2 runs (50 atoms): 1,130 to 1,151 s each on 16 vCPUs (AMD EPYC 9755, Intel Xeon).", "r²SCAN+rVV10 points that relax a cluster, with the search for lower states, in the DFT code, 2 runs (49 to 50 atoms): 649 to 650 s each on 16 vCPUs (AMD EPYC 9755, Intel Xeon).", "PBEsol points that relax a cluster, with the search for lower states (first steps chosen on PET-MAD-S v1.6.0, corrected to them), in the DFT code (50 atoms): 259 s on 16 vCPUs (Intel Xeon).", "rev-vdW-DF2 points that relax a cluster, with the search for lower states (first steps chosen on PET-MAD-S v1.6.0, corrected to them), in the DFT code (50 atoms): 406 s on 16 vCPUs (Intel Xeon).", "HSE06+D3(BJ) single point of a cluster on its slab, with the search for lower states, in the DFT code, 3 runs (49 to 50 atoms): 43 to 53 s each on one H100.", "r²SCAN+rVV10 single points of a cluster lifted off its slab, with the search for lower states, in the DFT code, 2 runs (2 atoms): 50 to 68 s each on 8 vCPUs (AMD EPYC).", "PBEsol points that relax a cluster, with the search for lower states (first steps chosen on PET-OMat-S v1.0.0, corrected to them), in the DFT code (50 atoms): 439 s on 16 vCPUs (AMD EPYC).", "rev-vdW-DF2 points that relax a cluster, with the search for lower states (first steps chosen on PET-OMat-S v1.0.0, corrected to them), in the DFT code (50 atoms): 923 s on 16 vCPUs (Intel Xeon).", "r²SCAN+rVV10 scan of a sheet's lattice constant in the DFT code (3 atoms): 17 s on 8 vCPUs (AMD EPYC).", "r²SCAN+rVV10 relaxation of a clean slab (48 atoms): 261 s on 16 vCPUs (AMD EPYC).", "test of whether clusters break a slab's bonds, on the learned potential PET-MAD-S v1.6.0 (52 atoms): 69 s on 4 vCPUs (Intel Xeon).", "test of whether clusters break a slab's bonds, on the learned potential PET-OMat-S v1.0.0 (52 atoms): 57 s on 4 vCPUs (Intel Xeon).", "drawing of a cluster's random starts, 14 runs (49 to 54 atoms): 3 to 4 s each on 4 vCPUs (AMD EPYC, Intel Xeon).", "PBEsol scan of a sheet's lattice constant in the DFT code (3 atoms): 14 s on 8 vCPUs (AMD EPYC).", "PBEsol relaxation of a clean slab, 2 runs (48 atoms): 10 to 59 s each on 16 vCPUs (AMD EPYC).", "PBEsol points that relax a cluster, with the search for lower states, in the DFT code (49 atoms): 388 s on 16 vCPUs (AMD EPYC).", "rev-vdW-DF2 scan of a sheet's lattice constant in the DFT code (3 atoms): 22 s on 8 vCPUs (AMD EPYC).", "rev-vdW-DF2 relaxation of a clean slab, 2 runs (48 atoms): 15 to 73 s each on 16 vCPUs (AMD EPYC).", "rev-vdW-DF2 points that relax a cluster, with the search for lower states, in the DFT code (49 atoms): 374 s on 16 vCPUs (AMD EPYC).", "r²SCAN+rVV10 single point of a clean slab, with the search for lower states, in the DFT code (48 atoms): 196 s on 16 vCPUs (AMD EPYC).", "r²SCAN+rVV10 states of a free atom in the DFT code (1 atoms): 25 s on 8 vCPUs (AMD EPYC).", "r²SCAN+rVV10 relaxation of a bulk metal in the DFT code (1 atoms): 9 s on 8 vCPUs (AMD EPYC).", "r²SCAN+rVV10 single point of a clean slab, for its band edges, in the DFT code (48 atoms): 8 s on one H100.", "PBEsol single point of a clean slab, with the search for lower states, in the DFT code (48 atoms): 48 s on 16 vCPUs (AMD EPYC).", "PBEsol states of a free atom in the DFT code (1 atoms): 10 s on 8 vCPUs (AMD EPYC).", "PBEsol relaxation of a bulk metal in the DFT code (1 atoms): 7 s on 8 vCPUs (AMD EPYC).", "rev-vdW-DF2 single point of a clean slab, with the search for lower states, in the DFT code (48 atoms): 58 s on 16 vCPUs (AMD EPYC).", "rev-vdW-DF2 states of a free atom in the DFT code (1 atoms): 18 s on 8 vCPUs (AMD EPYC).", "rev-vdW-DF2 relaxation of a bulk metal in the DFT code (1 atoms): 7 s on 8 vCPUs (AMD EPYC).", "HSE06+D3(BJ) single point of a clean slab, with the search for lower states, in the DFT code (48 atoms): 37 s on one H200.", "HSE06+D3(BJ) states of a free atom in the DFT code (1 atoms): 21 s on 8 vCPUs (AMD EPYC).", "HSE06+D3(BJ) single point of a clean slab, for its band edges, in the DFT code (48 atoms): 8 s on one H200."]}